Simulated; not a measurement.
{"formula": "Cs2TiPo3O12", "space_group": "R-3m", "property": "effective masses", "method": {"name": "r²SCAN without spin–orbit coupling or phonons, as the bare bands' conductivity masses, averaged over each edge's carriers at 300 K", "program": "The DFT code and BoltzTraP2 26.3.1"}, "notes": ["A carrier's mass is the harmonic mean over directions.", "The distance to the next band is the least at one k-point, among the states within 0.1 eV of the edge.", "Spin–orbit coupling on its heavy atoms can change the masses markedly.", "Coordinates of k are in the reciprocal axes of the conventional cell.", "The remaining notes are on the crystal's structure and ground state.", "Nearly all the compounds of Po from which the hull is built are copies of like elements' compounds, so a missing competing phase is likelier than usual."], "caution": "Some of these results are doubtful; see the notes after them.", "values": {"electron_mass_mₑ": 0.47, "electron_masses_by_direction_mₑ": {"in the ab plane": 0.52, "along c": 0.39}, "electron_density_of_states_mass_mₑ": 0.45, "effective_density_of_conduction_states_at_300_K_per_cm3": 7.6e+18, "conduction_bottom_at": "Γ", "distance_to_the_next_conduction_band_eV": 2.16, "hole_mass_mₑ": 5.0, "hole_masses_by_direction_mₑ": {"in the ab plane": 6.9, "along c": 3.3}, "hole_density_of_states_mass_mₑ": 10, "effective_density_of_valence_states_at_300_K_per_cm3": 8.1e+20, "valence_top_at": "near k = (0.28, 0.03, 1.33)", "distance_to_the_next_valence_band_eV": 0.08}, "structure": {"cell": {"a": 7.567, "c": 17.956}, "sites": [["Cs", "6c", 0, 0, 0.3683], ["Ti", "3a", 0, 0, 0], ["Po", "9d", 0.5, 0, 0.5], ["O", "18h", 0.1237, 0.8763, 0.9399], ["O", "18h", 0.1321, 0.8679, 0.1971]], "relaxed_in": "r²SCAN", "starting_structure": "a guess, made by putting other elements into another crystal's structure, with its cell estimated from like compounds, by learned potentials and a fit to DFT's volumes"}, "ground_state": {"method": "r²SCAN", "program": "dft", "energy_above_hull_meV_per_atom": 62, "magnetic_order": "none"}, "notes_on_the_results": {"notes": ["The gap of these bands, 0.65 eV, is well under HSE06's with spin–orbit coupling, 1.50, so their edges may be other states than the real ones, or have other shapes.", "The remaining notes are on the crystal's structure and ground state.", "Spin–orbit coupling narrows the gap in r²SCAN little, if at all. In our tests on such compounds of Pb, Bi or Po, that gap was typically 20 to 30% narrower than HSE06's, which may itself be too wide."], "on_the_method": {"known_error": "We have no test on bands as narrow as its holes', whose masses depend strongly on the functional, and whose real carriers often hop as small polarons."}}, "run_times": {"this_property": ["r²SCAN single point with band energies, 5 runs (18 atoms, 80 k-points): from 9 s (bands at 32 k-points) to 48 s (bands at 320 k-points) on 16 vCPUs (Intel Xeon), summing to 2.7 min.", "r²SCAN single point with band energies, 2 runs (18 atoms, 80 k-points): 28 s (bands at 1 k-point) and 45 s (bands at 22 k-points) on 4 vCPUs (Intel Xeon).", "BoltzTraP2, band interpolation and Boltzmann transport (18 atoms, 6 bands, 275 irreducible k-points): 14 s on 4 vCPUs (AMD EPYC).", "Together these used 49 vCPU-minutes."]}}